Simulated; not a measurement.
{"series": "Covers on the 0.76 nm (110) film of Cu (fcc)", "what_changes": "the element on its upper face, at 5.5 atoms per nm²", "about": "These values are gathered from the members' own records, and the series may have further members that aren't given here. A pair of members is compared in the methods that have both. The methods disagree on it if two put it in opposite orders, each by more than any stated margin, and it's otherwise too close to tell if one is within that margin. Signs are counted likewise. A percentage is null where the mean size is within the margin. Agreement between methods doesn't show that they're right.", "quantities": [{"quantity": "the change in the ballistic conductance along [1-10], in % of the bare film's", "methods_and_checks": ["Plane-wave DFT in VASP, for perfect, free-standing cuts through the crystal, relaxed in r²SCAN, and scaled to each other method's lattice. The cover has one atom in every 2 repeats of the bare film, or 5.5 per nm². It's perfectly ordered, so it changes the bands but scatters nothing. Its atoms lie 4.4 Å apart, in rows that are 4.1 Å apart and run at 55° to [1-10] and 35° to [001]. Sizes are nominal. The ballistic conductance counts the open channels at 300 K, and isn't a resistivity. It hasn't been checked against measurements."], "members": [{"member": "Cl", "r²SCAN": -37.0, "PBEsol": -39.0, "RPBE": -34.0}, {"member": "F", "r²SCAN": -37.0, "PBEsol": -39.0, "RPBE": -34.0}, {"member": "H", "r²SCAN": -45.0, "PBEsol": -46.0, "RPBE": -42.0}, {"member": "N", "note": "In r²SCAN the cover is unstable to its molecules at this coverage.", "r²SCAN": -69.0, "PBEsol": -69.0, "RPBE": -68.0}, {"member": "O", "r²SCAN": -44.0, "PBEsol": -45.0, "RPBE": -42.0}], "agreement": {"margin": 3.0, "all methods": {"on_each_member's_sign": {"agree": 5, "disagree": 0}, "on_each_pair's_order": {"agree": 8, "disagree": 0, "too_close_to_tell": 2}}, "PBEsol against r²SCAN": {"on_each_member's_sign": {"agree": 5, "disagree": 0}, "on_each_pair's_order": {"agree": 8, "disagree": 0, "too_close_to_tell": 2}, "mean_difference": -1.2, "mean_absolute_difference_as_percent_of_the_mean_size": 2.6, "mean_absolute_difference_in_changes_between_members_as_percent_of_their_mean_size": 6.9}, "RPBE against r²SCAN": {"on_each_member's_sign": {"agree": 5, "disagree": 0}, "on_each_pair's_order": {"agree": 8, "disagree": 0, "too_close_to_tell": 2}, "mean_difference": 2.4, "mean_absolute_difference_as_percent_of_the_mean_size": 5.2, "mean_absolute_difference_in_changes_between_members_as_percent_of_their_mean_size": 6.9}}}, {"quantity": "the change in the ballistic conductance along [001], in % of the bare film's", "methods_and_checks": ["Plane-wave DFT in VASP, for perfect, free-standing cuts through the crystal, relaxed in r²SCAN, and scaled to each other method's lattice. The cover has one atom in every 2 repeats of the bare film, or 5.5 per nm². It's perfectly ordered, so it changes the bands but scatters nothing. Its atoms lie 4.4 Å apart, in rows that are 4.1 Å apart and run at 55° to [1-10] and 35° to [001]. Sizes are nominal. The ballistic conductance counts the open channels at 300 K, and isn't a resistivity. It hasn't been checked against measurements."], "members": [{"member": "Cl", "r²SCAN": -20.0, "PBEsol": -20.0, "RPBE": -19.0}, {"member": "F", "r²SCAN": -19.0, "PBEsol": -20.0, "RPBE": -19.0}, {"member": "H", "r²SCAN": -30.0, "PBEsol": -30.0, "RPBE": -29.0}, {"member": "N", "note": "In r²SCAN the cover is unstable to its molecules at this coverage.", "r²SCAN": -53.0, "PBEsol": -54.0, "RPBE": -54.0}, {"member": "O", "r²SCAN": -39.0, "PBEsol": -40.0, "RPBE": -37.0}], "agreement": {"margin": 3.0, "all methods": {"on_each_member's_sign": {"agree": 5, "disagree": 0}, "on_each_pair's_order": {"agree": 9, "disagree": 0, "too_close_to_tell": 1}}, "PBEsol against r²SCAN": {"on_each_member's_sign": {"agree": 5, "disagree": 0}, "on_each_pair's_order": {"agree": 9, "disagree": 0, "too_close_to_tell": 1}, "mean_difference": -0.6, "mean_absolute_difference_as_percent_of_the_mean_size": 1.9, "mean_absolute_difference_in_changes_between_members_as_percent_of_their_mean_size": 3.4}, "RPBE against r²SCAN": {"on_each_member's_sign": {"agree": 5, "disagree": 0}, "on_each_pair's_order": {"agree": 9, "disagree": 0, "too_close_to_tell": 1}, "mean_difference": 0.6, "mean_absolute_difference_as_percent_of_the_mean_size": 3.1, "mean_absolute_difference_in_changes_between_members_as_percent_of_their_mean_size": 8.0}}}]}